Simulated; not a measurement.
{"reaction": "RhCl2F4 + HCl → RhCl3F3 + HF", "what": "Protolysis in the gas: the Cl of HCl takes the place of F on Rh, and that leaves with its H.", "about": "One reaction of two uncharged molecules in the gas. The first is a precursor for atomic layer or chemical vapour deposition, a fragment of one or the product of its earlier exchanges, and the other a co-reactant, etchant, by-product or radical that it may meet. Such reactions run where doses overlap, and are only analogues of those on a surface. The reaction was listed by rule, so the same pair may react faster in another way, and its molecules may never have been made. Each is taken as a monomer, though some, such as BH3 and many of Al's, dimerise. Formulas show which atoms are joined, and no multiple bonds.", "method": {"program": "PySCF 2.15.1, in Gaussian basis sets with density fitting. Elements beyond Kr have scalar-relativistic core potentials, and lighter ones no relativity.", "search": "The learned potential OrbMol-v2 searched each molecule's shapes, conformers and spins. It sought the path from random guesses with the bonds half made, and by drawing the free molecules together, and followed each saddle down on both sides. Isomers of one complex are taken to interconvert freely.", "structures": "The lowest few forms of each molecule and the lowest path's saddles were relaxed in ωB97X-D3(BJ), in def2-TZVP with def2-SVP on C and H. So were that path's intermediates, and the reactants' complex and the deepest one where the potential binds them by over 34 kJ/mol, in one whole spin. That functional also gave the harmonic vibrations (by finite differences), the dipoles, the Mayer bond orders and the Hirshfeld charges, whose free atoms are spherical, spin-restricted Hartree–Fock ones.", "energies": "Single points on those structures in def2-TZVPD, with no counterpoise correction. ωB97M-V is the main method, and each molecule has the spin that is lowest in it. Open shells are unrestricted, and so is a singlet saddle, pair's complex or molecule with a partly filled d shell, where ωB97X-D3(BJ) finds that lower. Those states were tested for stability only in that functional, from which the others start. The d⁰ molecules of Cr, Ru and Os were tested too, unless a doubt says otherwise, but are taken as open shells only where all four functionals prefer that by 8 kJ/mol or more, since exact exchange favours it. Other singlet molecules are restricted and untested. r²SCAN has no exact exchange, and usually puts barriers too low. Spin–orbit coupling is left out, but for the levels of free O, OH and halogen atoms, which are from separate first-order PBE0 runs in our DFT code.", "CCSD(T)": "On restricted Hartree–Fock orbitals with a frozen core, in def2-TZVPP, plus MP2's change on going to def2-QZVPP. It isn't extrapolated to a complete basis. Transition metals' outer s and p shells, and the d shells of Ga to Br and In to I, are correlated in these valence bases with no counterpoise correction, which overbinds their saddles and complexes (by up to 26 kJ/mol, or 39%, in a few tests in MP2).", "thermal_terms": "Ideal gases at 1 bar, of rigid rotors with unscaled harmonic vibrations, each in one conformer. The entropy of modes under about 100 cm⁻¹ is damped by Grimme's formula. All the methods share these terms."}, "known_errors": ["Against measurements on small molecules, ωB97M-V missed three of our five marks. Its reaction enthalpies are off by 7 kJ/mol on average (8%) in 27 cases with no transition metal, which passed, and by 20 (24%) in 14 with one, which missed. Its 16 rates of abstraction are off threefold on average, which passed. Its 12 other rates are off twentyfold, and their changes between like cases by 106%, which missed. The worst are its only two of transition metals: Ti(NMe2)4 with NH3 is ten million times too slow, for no known reason, and Fe(CO)4 with H2, which changes spin, 20,000 times too fast. Its 20 activation energies are off by 7 kJ/mol (42%), which missed. In that order CCSD(T), which lacks that Ti case, is off by 6%, 16%, elevenfold, eightfold and 21%. Four more cases have no calculated rate. Nearly all the rates are of silanes and germanes, and none is of Mo, W, Ru, Rh or Ir, nor of an exchange between centres, a silylation, an addition to an oxo or a transfer of O.", "In 47 random cases with a rate, most of them small, a separate search from other random starts gave one over ten times higher in 1 (2%), by 300,000 times, and over ten times lower in 2.", "DFT refines only the potential's lowest saddle for a stage, unless that fails. "], "molecules": {"RhCl2F4": {"spin": "quartet", "reacting_bonds": ["Rh–F 1.81 Å, order 0.90"], "charges_e": ["Rh +0.81"], "dipole_D": 3.29, "symmetry_number": 2}, "HCl": {"spin": "singlet", "reacting_bonds": ["H–Cl 1.28 Å, order 0.99"], "dipole_D": 1.26, "symmetry_number": 1}, "RhCl3F3": {"spin": "quartet", "other_spins_over_it_kJ_mol": {"doublet, as one determinant that mixes spins (⟨S²⟩ is 1.77 in ωB97M-V), so the pure spin's gap can be far from this": {"ωB97M-V": 2.6, "PW6B95-D3(BJ)": -0.1, "PBE0-D3(BJ)": -1.6, "r²SCAN-D4": -7.8}}, "reacting_bonds": ["Rh–Cl 2.30 Å, order 0.75"], "charges_e": ["Rh +0.69"], "dipole_D": 2.0, "symmetry_number": 1}, "HF": {"spin": "singlet", "reacting_bonds": ["H–F 0.93 Å, order 0.97"], "dipole_D": 1.9, "symmetry_number": 1}}, "reaction_enthalpy_at_298_K_kJ_mol": {"ωB97M-V": -64.8, "PW6B95-D3(BJ)": -71.2, "PBE0-D3(BJ)": -68.7, "r²SCAN-D4": -49.4, "CCSD(T)": -65.0, "range": "21.8 kJ/mol, 34% of their mean size", "signs": "agree"}, "of_which_zero_point_kJ_mol": 3.6, "reaction_entropy_at_298_K_J_mol_K": 3.9, "ωB97M-V_reaction_free_energy_at_1_bar_kJ_mol": {"100 °C": -66.2, "200 °C": -66.5, "300 °C": -66.8, "400 °C": -67.2}, "paths": [{"whole_spin": "quartet", "tries": 192, "path": "The lowest that one search found, which DFT didn't confirm whole, so it has no rate. A lower one may exist.", "another_search": "Those tries were in two searches, of which the other gave a path that DFT didn't confirm whole.", "stages": [{"no_saddle_in_DFT": "The potential has one between the reactants' complex and an intermediate that of the reacting bonds has only the old Rh–F and the new H–F. DFT converged one from it, but its descents didn't reach those minima.", "electronic_energy_of_the_potentials_saddle_over_the_free_reactants_kJ_mol": {"ωB97M-V": -10.9, "PW6B95-D3(BJ)": -7.2, "PBE0-D3(BJ)": -5.3, "r²SCAN-D4": -12.1, "range": "6.8 kJ/mol, 77% of their mean size", "signs": "agree"}}, {"saddle_between": "an intermediate that of the reacting bonds has only the old Rh–F and the new H–F and the products' complex, by descents in DFT", "imaginary_mode_cm-1": "122i", "enthalpy_over_the_free_reactants_at_298_K_kJ_mol": {"ωB97M-V": -29.1, "PW6B95-D3(BJ)": -31.2, "PBE0-D3(BJ)": -29.1, "r²SCAN-D4": -21.5, "CCSD(T)": -31.9, "range": "10.4 kJ/mol, 36% of their mean size", "signs": "agree"}, "of_which_zero_point_kJ_mol": 7.7, "entropy_at_298_K_J_mol_K": -117.7, "parting": ["Rh–F 2.82 Å, order 0.11", "H–Cl 2.33 Å, order 0.06"], "forming": ["Rh–Cl 2.98 Å, order 0.23", "H–F 0.94 Å, order 0.93"], "other_bonds_between_the_two": ["Cl–Cl 2.54 Å, order 0.41"], "charge_on_the_first_reactants_atoms_e": -0.08, "spin_on_them": 2.35, "structure_Å": "Rh 0.00 0.00 0.00; Cl 0.41 0.24 -2.10; Cl 2.14 -0.70 0.36; F -1.41 0.70 2.34; F -0.54 -1.72 -0.10; F -1.74 0.56 -0.31; F 0.50 1.67 0.49; Cl 1.00 -1.03 2.61; H -0.73 0.49 2.95"}], "lowest_complexes_found": [{"what": "an intermediate that of the reacting bonds has only the old Rh–F and the new H–F", "enthalpy_over_the_free_reactants_at_298_K_kJ_mol": {"ωB97M-V": -84.8, "PW6B95-D3(BJ)": -81.4, "PBE0-D3(BJ)": -88.6, "r²SCAN-D4": -87.6, "range": "7.2 kJ/mol, 8% of their mean size", "signs": "agree"}, "entropy_at_298_K_J_mol_K": -131.6, "parting": ["Rh–F 2.14 Å, order 0.32", "H–Cl 1.82 Å, order 0.27"], "forming": ["Rh–Cl 3.72 Å, order 0.03", "H–F 1.00 Å, order 0.73"], "other_bonds_between_the_two": ["Cl–Cl 2.58 Å, order 0.43"], "charge_on_the_first_reactants_atoms_e": -0.09, "spin_on_them": 2.34}]}], "doubts": ["Some of these results are doubtful; see the notes after them."], "notes_on_the_results": {"doubts": ["In ωB97X-D3(BJ) RhCl2F4 has a doublet form at least 88 kJ/mol lower, in which a new Cl–Cl bond has formed and a ligand has left the Rh, so it may not last.", "CCSD(T) is unsure for RhCl3F3, whose T1 diagnostic is 0.059.", "RhCl3F3 is lower as a doublet in r²SCAN-D4 (8 kJ/mol), but every method's values are for the quartet.", "In ωB97X-D3(BJ) RhCl3F3 has a doublet form at least 102 kJ/mol lower, in which a new Cl–Cl bond has formed and a ligand has left the Rh, so it may not last."]}, "run_times": ["search over shapes, conformers and spins, with the learned potential OrbMol-v2, 4 runs (2 to 7 atoms): 10 to 27 s each on 4 vCPUs (AMD EPYC).", "ωB97X-D3(BJ) relaxations and vibrations, and single points in four functionals, in PySCF, 2 runs (7 atoms): 3,404 to 10,863 s each on 16 vCPUs (AMD EPYC, Intel Xeon).", "ωB97X-D3(BJ) relaxations and vibrations, and single points in four functionals, in PySCF, 2 runs (2 atoms): 8 to 10 s each on 4 vCPUs (AMD EPYC).", "search for a reaction's path, with the learned potential OrbMol-v2, 2 runs (9 atoms): 134 to 199 s each on 16 vCPUs (Intel Xeon).", "ωB97X-D3(BJ) saddle search and vibrations, and single points in four functionals, in PySCF, 4 runs (9 atoms): 6,068 to 17,192 s each on 8 vCPUs (AMD EPYC, Intel Xeon).", "ωB97X-D3(BJ) relaxation of a complex, its vibrations, and single points in four functionals, in PySCF, 2 runs (9 atoms): 2,438 to 3,870 s each on 8 vCPUs (AMD EPYC).", "CCSD(T) in PySCF, with no result as it passed its time limit: 24,004 s on 32 vCPUs (AMD EPYC).", "CCSD(T) in a triple-zeta basis, and MP2 in that and a quadruple-zeta one, in PySCF (9 atoms): 9,960 s on 60 vCPUs (Intel Xeon).", "CCSD(T) in a triple-zeta basis, and MP2 in that and a quadruple-zeta one, in PySCF (9 atoms): 13,158 s on 32 vCPUs (Intel Xeon).", "CCSD(T) in a triple-zeta basis, and MP2 in that and a quadruple-zeta one, in PySCF, 2 runs (7 atoms): 8,630 to 8,937 s each on 16 vCPUs (AMD EPYC, Intel Xeon).", "CCSD(T) in a triple-zeta basis, and MP2 in that and a quadruple-zeta one, in PySCF, 2 runs (2 atoms): 4 s each on 4 vCPUs (AMD EPYC)."]}